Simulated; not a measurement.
{"material": "Fm-3m HoS(100) on C2/m HgCdO₂(11-1)", "family": "metals on semiconductors and insulators", "design": {"substrate": "HgCdO2", "film": "HoS", "fit": 1}, "method": "One abrupt interface between two stoichiometric slabs in vacuum, at 0 K, with the film strained to the substrate. Each crystal was relaxed beforehand in r²SCAN+rVV10 in VASP. The learned potential PET-MAD ranked its faces and endings, and with D3 chose the arrangement, and but for a ferromagnet set the film's thinning and inner displacements and each slab's far face, which DFT holds as they are. r²SCAN+rVV10 in our DFT code (PAW, 480 eV, dipole correction) relaxed up to 6 Å on each side of the interface, and the same atoms of each slab alone, for up to three pairs of endings. The values are those of the pair with the highest work of separation less what its two cuts cost in the potential. Band edges are those of the unstrained bulk crystals in HSE06, plus any spin–orbit shift from r²SCAN in VASP, lined up by the atoms' potentials in each slab's middle, and followed to the interface along any field there.", "check_against_measurements": {"summary": "The barriers were compared with published measurements on 249 pairs, whatever face was measured and with a pair's two barriers related by its measured gap, and were 0.45 eV off for electrons and 0.53 for holes (root mean square), with the largest misses on wide gaps. Their differences between two substrates under one metal beat predicting none, though for electrons only narrowly without the gaps of over 5 eV, but those between two metals on one substrate didn't: they were 0.44 eV off against 0.38, though 70% of those measured at 0.2 eV or more had the right sign. The works were compared with those of 62 pairs, mostly from liquid drops on ceramics or glass and then raised by 28% (the median by which the solid metals' calculated surface energies exceed their liquids' measured surface tensions), and were 0.76 J/m² too high on average, most of all on nitrides, SiC and diamond, and their differences were worse than predicting none (1.04 against 0.54 J/m²). The dipole is unchecked. Where two metals' barriers were calculated to differ by 0.65 eV or more, the measured difference was typically a third of that, so a ranking of metals is the calculation's, and may not hold in real contacts. The 25 electron barriers that were calculated at 0.6 eV or less, with 1.5 eV or more for holes, were 0.5 eV too low on average. About a fifth of the library was added after this comparison: most of its magnets, ordered alloys and semimetals, every crystal of over 24 atoms, and those with Pr, Nd or a noble gas. Eleven electron barriers with those metals, seven of them Cr's, were then 0.77 eV off, or 0.43 without Cr on BN, which was 2.2 eV too low. Three more were stopped unfinished.", "properties": {"electron barrier": {"bar": "missed, with an error in a change of substrate of 0.63 eV, against a bar of 0.40 and 1.31 for predicting no change", "least_change_taken_as_resolved": "0.65 eV"}, "hole barrier": {"bar": "missed, with an error in a change of substrate of 0.80 eV, against a bar of 0.40 and 1.71 for predicting no change", "least_change_taken_as_resolved": "0.8 eV"}}, "failed": {"a barrier's change between two metals on one substrate": "an error of 0.44 eV, against a bar of 0.40 and 0.38 for predicting no change", "work of separation": "an error in a change of 1.04 J/m², against a bar of 0.45 and 0.54 for predicting no change"}}, "warnings": ["The 4f electrons of Ho are held in the core, as for a trivalent atom.", "Nothing tests whether the two crystals would react, or whether this interface could be grown. Other faces, endings or oxygen contents can give very different values."], "caution": "Some of these results are doubtful; see the notes after them.", "substrate": {"formula": "HgCdO2", "space_group": "C2/m", "lattice_lengths_A": [6.019, 3.463, 6.466], "face": "(11-1)", "cells_in_the_ending": 1, "outer_planes_before_relaxing": "O, HgCd at 0.6 Å, O at 1.1 Å, O at 2.8 Å", "hse06_gap_eV": 1.85, "spin_orbit_coupling_included": true, "bare_ionisation_energy_eV": 6.23, "bare_electron_affinity_eV": 4.38}, "film": {"formula": "HoS", "space_group": "Fm-3m", "lattice_lengths_A": [5.457, 5.457, 5.457], "face": "(100)", "cells_in_the_ending": 1, "outer_planes_before_relaxing": "HoS, HoS at 2.7 Å", "bare_work_function_eV": 2.51}, "fit": "8 cells of HoS(100) on 5 of HgCdO₂(11-1), with [011] along [101], in 115.2 Å² and 240 atoms; the film is strained by +1.7% and −5.0% in the plane and +0.5% along its normal", "values": {"electron_barrier_eV": -0.01, "hole_barrier_eV": 1.86, "work_of_separation_J_per_m2": 3.52, "shortest_distance_across_A": 1.99, "interface_dipole_eV": -1.86}, "standard_errors": {"electron_barrier_eV": 0.2, "hole_barrier_eV": 0.2}, "definitions": {"electron_barrier_eV": "The substrate's conduction edge less the Fermi level.", "hole_barrier_eV": "The Fermi level less the substrate's valence edge.", "work_of_separation_J_per_m2": "The energy to part the interface into two relaxed slabs, with the film still strained.", "shortest_distance_across_A": "The shortest distance between an atom of the substrate and one of the film.", "interface_dipole_eV": "How far joining raises the film's levels against the substrate's, from where a common vacuum level puts them.", "standard_errors": "Rough allowances for tied endings, a field in a slab or charge in r²SCAN's bands. They aren't statistical, and leave out the method's own error."}, "search": ["the learned potential PET-MAD, with D3's dispersion, relaxed 32 placings, and has a work of separation of 3.44 J/m² for this one", "HgCdO₂ ends, before relaxing and in one cell of its face, in O, HgCd at 0.6 Å, O at 1.1 Å, O at 2.8 Å", "HoS ends, before relaxing and in one cell of its face, in HoS, HoS at 2.7 Å", "the potential has no spin, and was given Y in place of Ho"], "other_endings": [], "bonding": "shortest distance across 1.99 Å (Ho–O, the film's atom first); contacts within 1.17 times their covalent radii and 0.7 Å of both atoms' shortest: Ho–O 14.8 per nm² at 1.99–2.81 Å", "structure": {"cell_A": [[-3.817, 6.635, 0.0], [-13.543, -6.635, 0.0], [0.0, 0.0, 50.4]], "symbols": "O Hg Cd O O Hg Cd O O Hg Cd O O Hg Cd O O Hg Cd O O Hg Cd O O Hg Cd O O Hg Cd O O Hg Cd O O Hg Cd O O Hg Cd O O Hg Cd O O Hg Cd O O Hg Cd O O Hg Cd O O Hg Cd O O Hg Cd O O Hg Cd O O Hg Cd O O Hg Cd O O Hg Cd O O Hg Cd O O Hg Cd O O Hg Cd O O Hg Cd O O Hg Cd O O Hg Cd O O Hg Cd O O Hg Cd O O Hg Cd O O Hg Cd O O Hg Cd O O Hg Cd O O Hg Cd O O Hg Cd O O Hg Cd O O Hg Cd O O Hg Cd O O Hg Cd O O Hg Cd O Ho S Ho S Ho S Ho S Ho S Ho S Ho S Ho S Ho S Ho S Ho S Ho S Ho S Ho S Ho S Ho S Ho S Ho S Ho S Ho S Ho S Ho S Ho S Ho S Ho S Ho S Ho S Ho S Ho S Ho S Ho S Ho S Ho S Ho S Ho S Ho S Ho S Ho S Ho S Ho S", "substrate_atoms": 160, "positions_from_the_learned_potential_A": [[-8.23, -1.39, 7.56], [-11.85, 0.54, 7.93], [-9.95, -2.68, 8.06], [-12.01, 2.47, 8.36], [-9.94, -2.49, 10.33], [-10.12, -0.59, 10.8], [-8.21, -3.92, 10.73], [-13.76, 1.31, 11.27], [-8.21, -3.57, 13.0], [-8.38, -1.67, 13.57], [-13.76, 1.65, 13.57], [-12.02, 0.24, 14.13], [-9.94, -4.56, 15.83], [-10.11, -2.66, 16.4], [-12.01, 0.66, 16.4], [-10.28, -0.76, 16.96], [-12.01, 1.08, 18.67], [-8.36, -3.65, 19.23], [-10.27, -0.34, 19.23], [-8.53, -1.75, 19.79], [-13.73, 0.08, 21.5], [-10.09, -4.65, 22.06], [-8.52, -1.33, 22.06], [-10.26, -2.75, 22.63], [-8.52, -0.96, 24.34], [-12.23, 1.01, 25.09], [-10.3, -2.4, 24.78], [-8.55, -3.67, 25.66], [-9.84, -2.32, 29.04], [-14.32, 0.73, 28.11], [-8.15, -3.01, 27.74], [-8.92, 1.16, 29.04], [-4.76, -1.39, 7.56], [-8.38, 0.54, 7.93], [-6.48, -2.68, 8.06], [-8.54, 2.47, 8.36], [-6.47, -2.49, 10.33], [-6.65, -0.59, 10.8], [-8.55, 2.71, 10.73], [-10.29, 1.31, 11.27], [-8.55, 3.07, 13.0], [-4.91, -1.67, 13.57], [-10.29, 1.65, 13.57], [-8.55, 0.24, 14.13], [-10.28, 2.07, 15.83], [-6.63, -2.66, 16.4], [-8.54, 0.66, 16.4], [-6.8, -0.76, 16.96], [-8.54, 1.08, 18.67], [-8.71, 2.98, 19.23], [-6.8, -0.34, 19.23], [-5.06, -1.75, 19.79], [-10.26, 0.08, 21.5], [-10.43, 1.99, 22.06], [-5.05, -1.33, 22.06], [-6.79, -2.75, 22.63], [-5.05, -0.99, 24.35], [-8.68, 1.0, 24.74], [-6.81, -2.37, 24.79], [-8.96, 2.85, 25.47], [-6.26, -2.3, 29.04], [-10.01, -0.43, 26.89], [-9.06, 2.9, 27.68], [-5.78, 2.38, 29.36], [-5.1, 5.25, 7.56], [-4.9, 0.54, 7.93], [-6.82, 3.95, 8.06], [-5.07, 2.47, 8.36], [-6.82, 4.14, 10.33], [-3.17, -0.59, 10.8], [-5.08, 2.71, 10.73], [-6.82, 1.31, 11.27], [-5.08, 3.07, 13.0], [-5.25, 4.97, 13.57], [-6.82, 1.65, 13.57], [-5.08, 0.24, 14.13], [-6.81, 2.07, 15.83], [-6.98, 3.97, 16.4], [-5.07, 0.66, 16.4], [-3.33, -0.76, 16.96], [-5.06, 1.08, 18.67], [-5.23, 2.98, 19.23], [-3.33, -0.34, 19.23], [-5.4, 4.88, 19.79], [-6.79, 0.08, 21.5], [-6.96, 1.99, 22.06], [-5.4, 5.3, 22.06], [-7.13, 3.89, 22.63], [-5.37, 5.68, 24.41], [-5.07, 0.93, 24.76], [-7.14, 4.28, 24.82], [-5.22, 2.87, 25.33], [-7.33, 4.26, 27.13], [-6.74, -0.32, 27.28], [-5.95, 2.49, 27.29], [-2.78, 0.88, 29.37], [-15.17, -1.39, 7.56], [-1.43, 0.54, 7.93], [-3.35, 3.95, 8.06], [-1.59, 2.47, 8.36], [-3.34, 4.14, 10.33], [-3.52, 6.04, 10.8], [-1.61, 2.71, 10.73], [-3.35, 1.31, 11.27], [-15.15, -3.57, 13.0], [-15.32, -1.67, 13.57], [-3.34, 1.65, 13.57], [-1.61, 0.24, 14.13], [-3.34, 2.07, 15.83], [-3.51, 3.97, 16.4], [-1.6, 0.66, 16.4], [-3.68, 5.88, 16.96], [-1.59, 1.08, 18.67], [-1.76, 2.98, 19.23], [-3.67, 6.3, 19.23], [-15.48, -1.75, 19.79], [-3.32, 0.08, 21.5], [-3.49, 1.99, 22.06], [-15.47, -1.33, 22.06], [-3.66, 3.89, 22.63], [-15.44, -0.88, 24.58], [-1.68, 0.93, 24.99], [-3.57, 4.3, 24.83], [-1.8, 2.83, 25.71], [-2.35, 3.86, 29.0], [-3.22, -0.71, 28.16], [-1.38, 2.28, 27.79], [-13.24, -4.02, 29.18], [-11.7, -1.39, 7.56], [-15.32, 0.54, 7.93], [-13.42, -2.68, 8.06], [-11.66, -4.16, 8.36], [-13.41, -2.49, 10.33], [-13.59, -0.59, 10.8], [-11.68, -3.92, 10.73], [-13.42, -5.33, 11.27], [-11.68, -3.57, 13.0], [-11.85, -1.67, 13.57], [-13.41, -4.98, 13.57], [-15.49, 0.24, 14.13], [-13.41, -4.56, 15.83], [-13.58, -2.66, 16.4], [-15.49, 0.66, 16.4], [-13.75, -0.76, 16.96], [-11.66, -5.56, 18.67], [-11.83, -3.65, 19.23], [-13.74, -0.34, 19.23], [-12.0, -1.75, 19.79], [-13.39, -6.55, 21.5], [-13.56, -4.65, 22.06], [-12.0, -1.33, 22.06], [-13.73, -2.75, 22.63], [-12.05, -0.89, 24.45], [-11.8, -5.61, 25.23], [-13.72, -2.36, 24.84], [-12.0, -3.62, 25.79], [-12.58, -1.15, 28.87], [-3.76, 6.02, 27.63], [-11.63, -2.98, 27.9], [-12.02, 1.84, 29.11], [-14.46, -1.91, 42.48], [-13.72, 0.58, 42.84], [-13.72, 0.58, 39.93], [-14.46, -1.91, 39.84], [-14.46, -1.91, 37.12], [-13.72, 0.58, 37.12], [-13.72, 0.57, 34.17], [-14.46, -1.89, 34.35], [-14.07, -2.06, 30.04], [-13.87, 0.52, 31.47], [-11.07, -0.25, 42.48], [-10.33, 2.24, 42.84], [-10.33, 2.24, 39.93], [-11.07, -0.25, 39.84], [-11.07, -0.25, 37.12], [-10.33, 2.24, 37.12], [-10.32, 2.22, 34.35], [-11.08, -0.26, 34.34], [-10.91, 0.08, 29.69], [-10.33, 2.13, 31.71], [-7.69, 1.41, 42.48], [-6.95, 3.9, 42.84], [-6.95, 3.89, 39.93], [-7.69, 1.41, 39.84], [-7.69, 1.41, 37.12], [-6.95, 3.9, 37.12], [-6.96, 3.9, 34.36], [-7.68, 1.41, 34.33], [-7.48, 1.5, 30.51], [-7.09, 3.98, 31.61], [-4.3, 3.07, 42.48], [-3.56, 5.56, 42.84], [-3.56, 5.55, 39.93], [-4.3, 3.07, 39.84], [-4.3, 3.07, 37.12], [-3.56, 5.56, 37.12], [-3.55, 5.54, 34.25], [-4.31, 3.07, 34.33], [-3.84, 2.85, 30.14], [-3.69, 5.54, 31.43], [-12.55, -5.23, 42.48], [-11.81, -2.74, 42.84], [-11.81, -2.74, 39.93], [-12.55, -5.23, 39.84], [-12.55, -5.23, 37.12], [-11.81, -2.74, 37.12], [-11.82, -2.74, 34.28], [-12.55, -5.24, 34.3], [-12.57, -5.14, 30.86], [-11.71, -2.73, 31.63], [-9.16, -3.57, 42.48], [-8.43, -1.08, 42.84], [-8.43, -1.08, 39.93], [-9.16, -3.57, 39.84], [-9.16, -3.57, 37.12], [-8.42, -1.08, 37.12], [-8.43, -1.07, 34.29], [-9.17, -3.57, 34.32], [-9.12, -3.58, 30.63], [-8.33, -1.0, 31.57], [-5.78, -1.91, 42.48], [-5.04, 0.58, 42.84], [-5.04, 0.58, 39.93], [-5.78, -1.91, 39.84], [-5.78, -1.91, 37.12], [-5.04, 0.58, 37.12], [-5.05, 0.59, 34.4], [-5.79, -1.91, 34.31], [-5.87, -2.0, 31.04], [-5.01, 0.59, 31.68], [-2.39, -0.25, 42.48], [-1.65, 2.24, 42.84], [-1.65, 2.24, 39.93], [-2.39, -0.25, 39.84], [-2.39, -0.25, 37.12], [-1.65, 2.24, 37.12], [-1.67, 2.26, 34.43], [-2.39, -0.24, 34.26], [-2.41, -0.14, 31.33], [-1.53, 2.37, 31.77]], "relaxed_positions_A": [[-8.23, -1.39, 7.56], [-11.85, 0.54, 7.93], [-9.95, -2.68, 8.06], [-12.01, 2.47, 8.36], [-9.94, -2.49, 10.33], [-10.12, -0.59, 10.8], [-8.21, -3.92, 10.73], [-13.76, 1.31, 11.27], [-8.21, -3.57, 13.0], [-8.38, -1.67, 13.57], [-13.76, 1.65, 13.57], [-12.02, 0.24, 14.13], [-9.94, -4.56, 15.83], [-10.11, -2.66, 16.4], [-12.01, 0.66, 16.4], [-10.28, -0.76, 16.96], [-12.01, 1.08, 18.67], [-8.36, -3.65, 19.23], [-10.27, -0.34, 19.23], [-8.53, -1.75, 19.79], [-13.73, 0.08, 21.5], [-10.09, -4.65, 22.06], [-8.52, -1.33, 22.06], [-10.26, -2.75, 22.63], [-8.57, -0.9, 24.31], [-12.37, 1.1, 24.96], [-10.49, -2.38, 24.82], [-8.76, -3.6, 25.57], [-9.6, -1.8, 29.05], [-14.3, 1.16, 27.86], [-8.12, -2.72, 27.56], [-8.77, 1.78, 29.05], [-4.76, -1.39, 7.56], [-8.38, 0.54, 7.93], [-6.48, -2.68, 8.06], [-8.54, 2.47, 8.36], [-6.47, -2.49, 10.33], [-6.65, -0.59, 10.8], [-8.55, 2.71, 10.73], [-10.29, 1.31, 11.27], [-8.55, 3.07, 13.0], [-4.91, -1.67, 13.57], [-10.29, 1.65, 13.57], [-8.55, 0.24, 14.13], [-10.28, 2.07, 15.83], [-6.63, -2.66, 16.4], [-8.54, 0.66, 16.4], [-6.8, -0.76, 16.96], [-8.54, 1.08, 18.67], [-8.71, 2.98, 19.23], [-6.8, -0.34, 19.23], [-5.06, -1.75, 19.79], [-10.26, 0.08, 21.5], [-10.43, 1.99, 22.06], [-5.05, -1.33, 22.06], [-6.79, -2.75, 22.63], [-5.08, -0.9, 24.31], [-8.59, 1.07, 24.73], [-6.84, -2.3, 24.85], [-8.86, 2.94, 25.43], [-5.36, -1.4, 29.27], [-10.19, 0.04, 26.85], [-9.15, 3.56, 27.72], [-5.55, 2.92, 29.29], [-5.1, 5.25, 7.56], [-4.9, 0.54, 7.93], [-6.82, 3.95, 8.06], [-5.07, 2.47, 8.36], [-6.82, 4.14, 10.33], [-3.17, -0.59, 10.8], [-5.08, 2.71, 10.73], [-6.82, 1.31, 11.27], [-5.08, 3.07, 13.0], [-5.25, 4.97, 13.57], [-6.82, 1.65, 13.57], [-5.08, 0.24, 14.13], [-6.81, 2.07, 15.83], [-6.98, 3.97, 16.4], [-5.07, 0.66, 16.4], [-3.33, -0.76, 16.96], [-5.06, 1.08, 18.67], [-5.23, 2.98, 19.23], [-3.33, -0.34, 19.23], [-5.4, 4.88, 19.79], [-6.79, 0.08, 21.5], [-6.96, 1.99, 22.06], [-5.4, 5.3, 22.06], [-7.13, 3.89, 22.63], [-5.39, 5.74, 24.35], [-5.1, 1.02, 24.77], [-7.13, 4.38, 24.83], [-5.25, 2.95, 25.33], [-7.19, 4.53, 27.11], [-6.68, -0.23, 27.36], [-6.2, 2.5, 27.27], [-2.64, 1.16, 29.43], [-15.17, -1.39, 7.56], [-1.43, 0.54, 7.93], [-3.35, 3.95, 8.06], [-1.59, 2.47, 8.36], [-3.34, 4.14, 10.33], [-3.52, 6.04, 10.8], [-1.61, 2.71, 10.73], [-3.35, 1.31, 11.27], [-15.15, -3.57, 13.0], [-15.32, -1.67, 13.57], [-3.34, 1.65, 13.57], [-1.61, 0.24, 14.13], [-3.34, 2.07, 15.83], [-3.51, 3.97, 16.4], [-1.6, 0.66, 16.4], [-3.68, 5.88, 16.96], [-1.59, 1.08, 18.67], [-1.76, 2.98, 19.23], [-3.67, 6.3, 19.23], [-15.48, -1.75, 19.79], [-3.32, 0.08, 21.5], [-3.49, 1.99, 22.06], [-15.47, -1.33, 22.06], [-3.66, 3.89, 22.63], [-15.52, -0.98, 24.41], [-1.73, 0.96, 25.03], [-3.59, 4.33, 24.86], [-1.92, 2.81, 25.76], [-1.99, 4.32, 28.9], [-3.08, -0.5, 28.27], [-0.71, 2.96, 27.58], [-12.96, -3.51, 29.42], [-11.7, -1.39, 7.56], [-15.32, 0.54, 7.93], [-13.42, -2.68, 8.06], [-11.66, -4.16, 8.36], [-13.41, -2.49, 10.33], [-13.59, -0.59, 10.8], [-11.68, -3.92, 10.73], [-13.42, -5.33, 11.27], [-11.68, -3.57, 13.0], [-11.85, -1.67, 13.57], [-13.41, -4.98, 13.57], [-15.49, 0.24, 14.13], [-13.41, -4.56, 15.83], [-13.58, -2.66, 16.4], [-15.49, 0.66, 16.4], [-13.75, -0.76, 16.96], [-11.66, -5.56, 18.67], [-11.83, -3.65, 19.23], [-13.74, -0.34, 19.23], [-12.0, -1.75, 19.79], [-13.39, -6.55, 21.5], [-13.56, -4.65, 22.06], [-12.0, -1.33, 22.06], [-13.73, -2.75, 22.63], [-12.0, -0.78, 24.31], [-11.75, -5.27, 24.68], [-13.8, -2.18, 24.84], [-12.5, -3.0, 26.38], [-12.33, -0.55, 29.05], [-3.55, 6.37, 27.51], [-11.42, -2.38, 28.08], [-11.82, 2.4, 29.19], [-14.33, -1.3, 42.49], [-13.59, 1.19, 42.86], [-13.59, 1.19, 39.95], [-14.33, -1.3, 39.85], [-14.33, -1.3, 37.14], [-13.59, 1.19, 37.14], [-13.58, 1.18, 34.17], [-14.32, -1.29, 34.4], [-13.86, -1.5, 30.09], [-13.73, 1.14, 31.54], [-10.94, 0.36, 42.49], [-10.2, 2.85, 42.86], [-10.2, 2.85, 39.95], [-10.94, 0.36, 39.85], [-10.94, 0.36, 37.14], [-10.2, 2.85, 37.14], [-10.18, 2.84, 34.35], [-10.94, 0.36, 34.41], [-10.66, 0.71, 29.75], [-10.21, 2.77, 31.75], [-7.56, 2.02, 42.49], [-6.82, 4.51, 42.86], [-6.82, 4.51, 39.95], [-7.56, 2.02, 39.85], [-7.55, 2.02, 37.14], [-6.82, 4.51, 37.14], [-6.8, 4.5, 34.4], [-7.55, 2.01, 34.4], [-7.21, 2.14, 30.41], [-6.89, 4.5, 31.74], [-4.17, 3.68, 42.49], [-3.43, 6.17, 42.86], [-3.43, 6.16, 39.95], [-4.17, 3.68, 39.85], [-4.17, 3.68, 37.14], [-3.43, 6.17, 37.14], [-3.42, 6.14, 34.23], [-4.17, 3.68, 34.41], [-3.5, 3.17, 29.86], [-3.51, 6.12, 31.49], [-12.42, -4.62, 42.49], [-11.68, -2.13, 42.86], [-11.68, -2.13, 39.95], [-12.42, -4.62, 39.85], [-12.42, -4.62, 37.14], [-11.68, -2.13, 37.14], [-11.69, -2.12, 34.33], [-12.41, -4.63, 34.33], [-12.45, -4.52, 31.15], [-11.51, -2.08, 31.75], [-9.03, -2.96, 42.49], [-8.3, -0.47, 42.86], [-8.29, -0.47, 39.95], [-9.03, -2.96, 39.85], [-9.03, -2.96, 37.14], [-8.29, -0.47, 37.14], [-8.3, -0.45, 34.22], [-9.03, -2.96, 34.39], [-8.92, -3.01, 30.65], [-8.15, -0.38, 31.56], [-5.65, -1.3, 42.49], [-4.91, 1.19, 42.86], [-4.91, 1.19, 39.95], [-5.65, -1.3, 39.85], [-5.65, -1.3, 37.14], [-4.91, 1.19, 37.14], [-4.9, 1.2, 34.41], [-5.66, -1.3, 34.38], [-5.6, -1.34, 31.25], [-4.81, 1.24, 31.76], [-2.26, 0.36, 42.49], [-1.52, 2.85, 42.86], [-1.52, 2.85, 39.95], [-2.26, 0.36, 39.85], [-2.26, 0.36, 37.14], [-1.52, 2.85, 37.14], [-1.54, 2.86, 34.43], [-2.24, 0.35, 34.32], [-2.23, 0.38, 31.39], [-1.45, 2.95, 31.8]], "largest_force_eV_per_A": 0.23}, "notes_on_the_results": {"known_limit": "The crystals have begun to react or mix, which the values include, where atoms have lost at least half of their shortest bonds to their own crystal and are bonded to the other: 8 O of HgCdO₂ (from Hg to Ho), 2 Hg of HgCdO₂ (from O to Ho) and 1 Ho of HoS (from S to O). Against measurements of liquid metals on crystals with a gap, this method's works of separation did worse than predicting no change. They are those of ideal, clean faces, and can be many times the measured ones, above all on diamond, SiC and nitrides. Where our DFT code holds a lanthanide's 4f shell in the core, it uses pslibrary's PAW files with an added f projector. That projector was set by agreement with VASP, so a repeat in VASP isn't wholly independent. Our DFT code often warns that a k-mesh, which is shifted off Γ, lacks the crystal's symmetry. For 107 bulk crystals with that warning, the HSE06 gaps were within 0.1 eV of VASP's. Its effect on the slabs is untested. ", "warnings": ["The Fermi level has reached r²SCAN's own conduction band, whose carriers hold it back, so the barriers are less sure. The edges are read just behind the relaxed atoms.", "A negative barrier's size isn't reliable, since the edges were corrected after the charge had settled, and the k-mesh misses the band's extremum. It means that there is little or no barrier, and that the other is about the gap.", "The interface has rearranged, moving an atom of O in HgCdO₂ by 2.7 Å and an atom of Ho in HoS by 2.0 Å. The work includes that, and another search could end elsewhere."]}, "run_times": ["structure search with the learned potential PET-MAD and D3 (240 atoms): 659 s on 16 vCPUs (AMD EPYC).", "r²SCAN+rVV10 potentials and edges of a bulk crystal in our DFT code (4 atoms): 4 s on 16 vCPUs (AMD EPYC).", "HSE06 band edges of a bulk crystal in our DFT code (4 atoms): 6 s on 16 vCPUs (AMD EPYC).", "r²SCAN+rVV10 relaxation of a slab in our DFT code, 4 runs (80 to 240 atoms): 56 to 3,596 s each on 16 vCPUs (AMD EPYC, Intel Xeon).", "r²SCAN+rVV10 single point of a slab in our DFT code (240 atoms): 401 s on 60 vCPUs (AMD EPYC).", "r²SCAN+rVV10 single point of a slab in our DFT code, 2 runs (80 to 160 atoms): 29 to 203 s each on 16 vCPUs (AMD EPYC)."]}